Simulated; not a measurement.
{"formula": "Hf3Ta3N", "space_group": "Fd-3m", "property": "plasma frequency and Fermi velocity", "method": {"name": "r²SCAN", "program": "The DFT code and BoltzTraP2 26.3.1", "known_error": "In our tests on 28 metals, its plasma frequencies missed the measured ones by 13% in the median and were mostly too high, most of all in the magnets Fe and FeSn, at 1.7 and 2.6 times the measured."}, "notes": ["BoltzTraP2 interpolated the bands from 752 irreducible k-points. The sums over the Fermi surface are at 300 K, without spin–orbit coupling. The plasma frequency is Drude's, unscreened. All electrons are taken to have one mean free path λ, which isn't calculated. Correlations that make electrons heavier are left out."], "values": {"plasma_frequency_eV": 2.07, "rms_fermi_velocity_1e5_m_per_s": 1.86, "resistivity_times_mean_free_path_1e-16_ohm_m2": 24.0}, "structure": {"origin_choice": 2, "cell": {"a": 12.516}, "sites": [["Hf", "48f", 0.4407, 0.125, 0.125], ["Ta", "16c", 0, 0, 0], ["Ta", "32e", 0.2092, 0.2092, 0.2092], ["N", "16d", 0.5, 0.5, 0.5]], "relaxed_in": "r²SCAN", "starting_structure": "a guess, made by putting other elements into a known structure and scaling its cell"}, "ground_state": {"method": "r²SCAN", "program": "dft", "energy_above_hull_meV_per_atom": 103, "magnetic_order": "none"}, "notes_on_the_results": {"notes": ["On their own k-mesh, these sums have 0.82 states per eV and atom at the Fermi level."]}, "run_times": {"this_property": ["r²SCAN single point with band energies, 12 runs (28 atoms, 5×5×5 k-mesh): from 18 s (bands at 16 k-points) to 4.2 min (bands at 320 k-points) on 16 vCPUs, summing to 19 min.", "BoltzTraP2, band interpolation and Boltzmann transport, 6 runs (28 atoms, 16 bands): from 5 s (16 irreducible k-points) to 27 s (752 irreducible k-points) on 4 vCPUs (AMD EPYC), summing to 58 s.", "Together these used 5.2 vCPU-hours."]}}